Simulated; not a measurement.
{"material": "amorphous Si₇₃Y₁₅Al₁₂ oxynitride with 35% N", "family": "silicate, aluminate and oxynitride glasses", "design": {"Al": 12, "Mg": 0, "Sr": 0, "La": 0, "Y": 15, "Sc": 0, "Ta": 0, "Ti": 0, "nitrogen": 35}, "nominal_atomic_percent": {"Si": 28.21, "Y": 5.8, "Al": 4.64, "O": 39.88, "N": 21.47}, "method": "One small cell of this glass, which a learned potential quenched from the melt. r²SCAN in the DFT code relaxed the atoms without spin, in a cell whose volume the potential had set, and HSE06 was run on the result. A gap lies between a cell's highest filled and lowest empty levels at Γ, so tail and defect states count. The formation energy is from the elements' crystals and O₂ and N₂ molecules, with no correction. The quench is many orders of magnitude faster than any real melt's, and the glass has no hydrogen or pores, so a deposited film may be denser or lighter. This composition may crystallise, unmix or lose nitrogen when it is really melted.", "check_against_measurements": "None of these values has been checked against measurements.", "atoms_in_the_cell": {"Al": 4, "N": 17, "O": 32, "Si": 22, "Y": 5}, "shows_crystalline_order": false, "formation_energy_ev_per_atom": -2.375, "r2scan_gap_ev": 3.649, "hse06_gap_ev": 4.642, "relaxation": {"converged": true, "steps": 10, "energy_change_ev": -0.126, "largest_force_left_ev_per_angstrom": 0.019}, "structure_from_the_learned_potential": {"cubic_cell_side_angstrom": 10.052, "positions_angstrom": {"Al": [[7.152, 5.663, 0.088], [3.075, 3.803, 2.295], [2.565, 0.788, 5.905], [2.465, 9.031, 3.709]], "N": [[8.92, 3.729, 3.636], [0.77, 8.394, 3.306], [8.172, 1.503, 8.409], [8.591, 7.207, 3.375], [4.94, 7.91, 7.381], [6.456, 5.484, 3.884], [6.83, 1.177, 5.754], [2.52, 8.623, 9.584], [5.895, 0.432, 2.931], [7.512, 4.205, 9.041], [8.542, 9.934, 4.02], [8.084, 3.579, 6.43], [5.628, 2.357, 8.009], [6.272, 8.325, 4.757], [0.144, 8.14, 8.39], [0.734, 0.891, 8.749], [4.752, 9.838, 0.553]], "O": [[9.398, 1.872, 0.913], [3.618, 8.646, 2.35], [3.192, 1.698, 9.035], [8.949, 9.542, 0.18], [0.682, 4.243, 5.102], [7.683, 5.086, 1.619], [6.39, 2.189, 0.497], [3.512, 8.545, 5.013], [5.032, 3.572, 5.618], [9.73, 7.997, 5.794], [1.457, 6.278, 7.105], [8.964, 5.928, 7.299], [0.784, 5.687, 2.755], [6.153, 7.776, 2.172], [6.481, 2.996, 2.982], [1.453, 3.181, 2.765], [7.946, 7.112, 9.624], [2.07, 2.318, 6.684], [2.29, 9.631, 7.161], [5.505, 6.099, 9.652], [0.124, 7.204, 0.851], [3.828, 5.371, 8.064], [4.287, 1.009, 6.137], [1.994, 0.37, 1.576], [1.94, 0.566, 4.319], [1.746, 3.807, 8.628], [4.235, 2.581, 1.743], [9.558, 1.822, 5.76], [2.986, 4.813, 0.861], [3.655, 4.523, 3.774], [6.373, 5.659, 7.151], [4.427, 6.185, 5.436]], "Si": [[1.409, 9.347, 8.495], [6.972, 2.579, 9.045], [6.889, 10.047, 4.393], [5.014, 4.903, 4.593], [3.08, 9.49, 0.88], [9.215, 8.018, 9.788], [5.269, 9.145, 2.002], [9.322, 1.007, 9.629], [0.02, 7.1, 2.493], [6.874, 7.177, 3.547], [9.292, 3.392, 5.296], [0.47, 4.274, 3.406], [5.189, 6.367, 8.055], [5.46, 2.116, 6.337], [9.371, 8.513, 4.287], [8.16, 1.796, 6.691], [7.413, 4.322, 2.986], [4.807, 7.831, 5.67], [1.802, 2.194, 8.335], [5.73, 1.924, 2.009], [0.036, 7.065, 7.06], [7.75, 4.862, 7.495]], "Y": [[2.083, 6.174, 9.444], [4.454, 9.923, 8.337], [4.231, 3.545, 9.563], [2.587, 4.572, 6.361], [0.281, 1.014, 2.71]]}}, "structure_relaxed_by_dft": {"cubic_cell_side_angstrom": 10.052, "positions_angstrom": {"Al": [[7.179, 5.662, 0.086], [3.054, 3.817, 2.282], [2.583, 0.746, 5.899], [2.465, 8.986, 3.75]], "N": [[8.901, 3.737, 3.639], [0.763, 8.392, 3.304], [8.178, 1.503, 8.418], [8.582, 7.216, 3.388], [4.949, 7.883, 7.399], [6.446, 5.48, 3.881], [6.822, 1.186, 5.75], [2.549, 8.632, 9.604], [5.899, 0.445, 2.942], [7.602, 4.229, 9.046], [8.546, 9.941, 4.002], [8.072, 3.584, 6.433], [5.669, 2.424, 8.001], [6.28, 8.325, 4.774], [0.19, 8.089, 8.413], [0.738, 0.875, 8.756], [4.766, 9.868, 0.569]], "O": [[9.362, 1.874, 0.909], [3.604, 8.683, 2.361], [3.201, 1.692, 9.001], [8.985, 9.533, 0.191], [0.682, 4.208, 5.098], [7.695, 5.081, 1.618], [6.361, 2.283, 0.492], [3.538, 8.552, 5.048], [5.018, 3.559, 5.6], [9.752, 8.032, 5.795], [1.457, 6.277, 7.07], [8.945, 5.951, 7.225], [0.777, 5.685, 2.775], [6.146, 7.791, 2.181], [6.45, 3.013, 2.978], [1.441, 3.177, 2.755], [7.93, 7.136, 9.616], [2.048, 2.272, 6.664], [2.314, 9.607, 7.179], [5.519, 6.049, 9.66], [0.115, 7.184, 0.86], [3.817, 5.364, 8.08], [4.294, 1.003, 6.192], [1.968, 0.421, 1.504], [1.969, 0.537, 4.309], [1.735, 3.789, 8.57], [4.219, 2.598, 1.732], [9.532, 1.815, 5.753], [2.945, 4.833, 0.849], [3.658, 4.525, 3.749], [6.362, 5.641, 7.157], [4.415, 6.173, 5.429]], "Si": [[1.425, 9.342, 8.51], [7.007, 2.627, 9.049], [6.904, 0.0, 4.405], [5.005, 4.896, 4.59], [3.089, 9.522, 0.898], [9.224, 8.005, 9.787], [5.269, 9.165, 2.018], [9.328, 1.001, 9.631], [10.051, 7.094, 2.5], [6.866, 7.18, 3.561], [9.273, 3.384, 5.294], [0.452, 4.267, 3.404], [5.198, 6.346, 8.075], [5.461, 2.12, 6.353], [9.367, 8.524, 4.289], [8.145, 1.807, 6.7], [7.398, 4.324, 2.978], [4.822, 7.807, 5.691], [1.807, 2.17, 8.308], [5.712, 1.931, 1.998], [0.035, 7.068, 7.037], [7.752, 4.874, 7.487]], "Y": [[2.089, 6.217, 9.415], [4.467, 9.893, 8.352], [4.216, 3.52, 9.579], [2.563, 4.53, 6.409], [0.279, 0.995, 2.677]]}}, "run_times": ["a learned potential's quench at 7 K/ps in LAMMPS, 4 melts to a run, 4 runs (401 atoms): 5,337 to 6,026 s each on 4 vCPUs (AMD EPYC).", "a learned potential's quench of 6 small cells in LAMMPS (80 atoms): 319 s on 4 vCPUs (AMD EPYC).", "r²SCAN relaxation, 6 runs (80 to 83 atoms): 37 to 76 s each on 16 vCPUs (AMD EPYC, Intel Xeon).", "r²SCAN single point, 6 runs (80 to 83 atoms): 7 to 17 s each on 16 vCPUs (Intel Xeon).", "HSE06 single point, 6 runs (80 to 83 atoms): 14 to 36 s each on 16 vCPUs (AMD EPYC, Intel Xeon)."]}